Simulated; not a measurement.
{"formula": "Ba3Y2WO9", "space_group": "P-3m1", "property": "phonon spectrum", "method": {"name": "harmonic phonons by finite displacements in r²SCAN", "program": "Our DFT code for the forces and phonopy 4.13 for the interpolation, with our own scripts for the force constants and sums", "known_error": "In our tests of r²SCAN, 11 of 136 crystals with a measured structure had an imaginary mode, and in 7 crystals whose lowest mode was at 20i to 73i cm⁻¹, VASP's lay within 9 cm⁻¹ of it."}, "notes": ["The force constants are from frozen waves at 4 distinct wavevectors, on a superlattice that is at least 12 Å across.", "The LO–TO splitting is from Born charges and ε∞ found by perturbation theory in our DFT code with r²SCAN.", "The zone's boundary is listed only where a wave doubles the cell.", "The dispersion's lines are in the reciprocal axes of the conventional cell, and run from Γ up to the wave that doubles the primitive cell. A point with * is interpolated, which is least sure for the lowest branches, and can make a real mode imaginary. At ζ = 0 the longitudinal modes have their shift for that direction.", "A negative frequency is an imaginary one.", "The values leave out spin–orbit coupling.", "The remaining notes are on the crystal's structure and ground state.", "The gap in r²SCAN is typically 20 to 30% too narrow, by our tests."], "caution": "Some of these results are doubtful; see the notes after them.", "structure": {"cell": {"a": 6.041, "c": 7.373}, "sites": [["Ba", "1a", 0, 0, 0], ["Ba", "2d", "1/3", "2/3", 0.3137], ["Y", "2d", "1/3", "2/3", 0.8285], ["W", "1b", 0, 0, 0.5], ["O", "3e", 0.5, 0, 0], ["O", "6i", 0.1511, 0.8489, 0.6496]], "relaxed_in": "r²SCAN", "starting_structure": "a guess, made by putting other elements into another crystal's structure, and relaxing or resizing it with learned potentials"}, "values": {"has_imaginary_modes": true, "most_imaginary_frequency_cm-1": -115, "most_imaginary_at": "A", "highest_frequency_cm-1": 838, "optical_frequencies_at_gamma_cm-1": [-88, 6, 6, 42, 54, 54, 75, 76, 76, 77, 77, 81, 81, 84, 84, 168, 168, 187, 189, 189, 195, 229, 243, 243, 251, 251, 261, 309, 309, 370, 395, 395, 411, 549, 549, 558, 573, 573, 589, 589, 763, 835], "frequencies_at_zone_boundary_cm-1": {"A": [-115, -104, -104, 50, 50, 61, 61, 77, 77, 85, 87, 92, 94, 94, 101, 103, 103, 129, 156, 184, 185, 185, 203, 203, 238, 238, 258, 258, 267, 290, 290, 366, 383, 397, 397, 409, 554, 554, 569, 569, 589, 589, 732, 737, 838], "M": [-80, 55, 61, 61, 65, 66, 66, 68, 83, 85, 96, 101, 106, 112, 122, 127, 147, 148, 175, 186, 188, 196, 212, 212, 216, 223, 252, 268, 279, 307, 325, 327, 380, 392, 409, 423, 545, 552, 563, 564, 579, 594, 733, 739, 830], "L": [35, 49, 57, 59, 66, 67, 69, 69, 72, 79, 92, 92, 108, 109, 119, 124, 143, 161, 182, 189, 197, 197, 205, 208, 210, 230, 236, 259, 275, 277, 314, 379, 380, 381, 404, 421, 544, 550, 563, 571, 574, 591, 715, 747, 830]}, "dispersion_cm-1": {"(ζ, 0, 0)": {"ζ = 0": [-88, 0, 0, 0, 6, 42, 54, 54, 63, 75, 76, 77, 77, 79, 81, 81, 84, 122, 168, 168, 187, 189, 195, 226, 229, 243, 243, 251, 261, 300, 309, 370, 374, 395, 395, 411, 549, 558, 568, 573, 589, 589, 708, 763, 835], "ζ = 1/4*": [-75, 23, 47, 57, 64, 67, 71, 71, 72, 78, 82, 87, 91, 92, 100, 111, 117, 140, 167, 171, 188, 189, 200, 207, 232, 235, 245, 253, 276, 305, 314, 348, 383, 390, 409, 413, 550, 558, 561, 568, 583, 592, 717, 754, 833], "ζ = 1/2": [-80, 55, 61, 61, 65, 66, 66, 68, 83, 85, 96, 101, 106, 112, 122, 127, 147, 148, 175, 186, 188, 196, 212, 212, 216, 223, 252, 268, 279, 307, 325, 327, 380, 392, 409, 423, 545, 552, 563, 564, 579, 594, 733, 739, 830]}, "(ζ, ζ, 0)": {"ζ = 0": [-88, 0, 0, 0, 6, 42, 54, 54, 63, 75, 76, 77, 77, 79, 81, 81, 84, 122, 168, 168, 187, 189, 195, 226, 229, 243, 243, 251, 261, 300, 309, 370, 374, 395, 395, 411, 549, 558, 568, 573, 589, 589, 708, 763, 835], "ζ = 1/3*": [35, 48, 48, 63, 63, 63, 68, 68, 71, 82, 88, 88, 110, 110, 111, 163, 163, 164, 178, 178, 184, 193, 193, 199, 243, 243, 247, 279, 279, 310, 318, 339, 339, 410, 415, 415, 539, 553, 553, 567, 587, 587, 739, 739, 829], "ζ = 1/2": [-80, 55, 61, 61, 65, 66, 66, 68, 83, 85, 96, 101, 106, 112, 122, 127, 147, 148, 175, 186, 188, 196, 212, 212, 216, 223, 252, 268, 279, 307, 325, 327, 380, 392, 409, 423, 545, 552, 563, 564, 579, 594, 733, 739, 830]}, "(0, 0, ζ)": {"ζ = 0": [-88, 0, 0, 0, 6, 6, 42, 54, 54, 76, 76, 77, 77, 77, 81, 84, 84, 126, 168, 168, 187, 189, 189, 202, 243, 243, 251, 251, 261, 309, 309, 369, 374, 395, 395, 411, 549, 549, 573, 573, 589, 589, 709, 764, 835], "ζ = 1/4*": [-105, -82, -82, 36, 36, 62, 65, 65, 73, 73, 75, 80, 84, 84, 87, 100, 100, 124, 178, 178, 184, 185, 196, 196, 234, 234, 259, 259, 265, 300, 300, 368, 378, 396, 396, 410, 551, 551, 571, 571, 589, 589, 716, 755, 836], "ζ = 1/2": [-115, -104, -104, 50, 50, 61, 61, 77, 77, 85, 87, 92, 94, 94, 101, 103, 103, 129, 156, 184, 185, 185, 203, 203, 238, 238, 258, 258, 267, 290, 290, 366, 383, 397, 397, 409, 554, 554, 569, 569, 589, 589, 732, 737, 838]}}, "density_of_states": {"bin_width_cm-1": 50, "percent_of_modes": [2, 24, 9, 12, 10, 7, 3, 6, 5, 0, 2, 11, 0, 0, 4, 1, 2], "percent_imaginary": 2.8}, "mean_frequency_cm-1": null, "zero_point_energy_meV_per_atom": null, "vibrational_entropy_J_per_K_mol_atoms": null, "isochoric_heat_capacity_J_per_K_mol_atoms": null}, "ground_state": {"method": "r²SCAN", "program": "our DFT code", "energy_above_hull_meV_per_atom": 0, "magnetic_order": "none"}, "notes_on_the_results": {"notes": ["There are imaginary modes at 3 of the 4 wavevectors that were calculated. The lowest calculated mode is 115i cm⁻¹ at A. It has 100% of its kinetic energy on O, and moves the atoms mostly perpendicular to c. O moves furthest. So the crystal would distort at 0 K, unless zero-point motion prevents it. Heat can make such a structure stable, which harmonic phonons can't show.", "The optical frequencies at Γ are without the shift of the longitudinal modes, which takes none above the highest.", "The sums over the modes don't count as values, since they need every mode to be real. With every imaginary mode, which is 2.8% of all, taken as a real one of the same size, the sums over the zone give a mean frequency of 271 cm⁻¹, a zero-point energy of 50.3 meV per atom, and at 298 K an entropy of 29.0 and a heat capacity of 20.8 J/(K·mol of atoms). The lowest gap in the spectrum runs from 423 to 539 cm⁻¹."]}, "run_times": {"this_property": ["Our DFT code, r²SCAN single point (15 atoms, 144 k-points): 15 s on 4 vCPUs (AMD EPYC).", "Our DFT code, r²SCAN single point, 56 runs: from 11 s (15 atoms, 144 k-points) to 32 s (30 atoms, 72 k-points) on 16 vCPUs (AMD EPYC), summing to 20 min.", "Our DFT code, r²SCAN DFPT permittivity and Born charges with their ground state (15 atoms, 36 k-points, further k-points of its own for the field's response): 15 s on 16 vCPUs (AMD EPYC).", "phonopy, phonon spectrum and thermal properties from given force constants (15 atoms): 4 s on 4 vCPUs (AMD EPYC).", "phonopy, phonon density of states from given force constants (15 atoms): 3 s on 4 vCPUs (AMD EPYC).", "phonopy, phonon dispersion from given force constants (15 atoms): 1 s on 4 vCPUs (AMD EPYC).", "Together these used 5.6 vCPU-hours."]}}